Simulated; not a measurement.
{"formula": "Y2GaSbO7", "space_group": "Imma", "property": "dielectric response", "method": {"name": "r²SCAN perturbation theory, at 0 K", "program": "dft", "known_error": "In our tests against measurements, in r²SCAN, electronic permittivities of main-group and closed-shell compounds were typically 4% too high (65 crystals), and static ones under 20 were 4% off (85, mostly measured at room temperature)."}, "notes": ["The indices and the reflectance, at normal incidence, hold well below the gap and above the vibrations, and the polarisability is by Clausius and Mossotti's relation. A single permittivity is a mean over directions, and the single index and the reflectance follow from the mean electronic permittivity. The principal indices are listed lowest first, and the birefringence is their spread.", "Tensors have x along a and y in the plane of a and b, and a Born tensor is that of the atom at its site's listed position, with a row for each direction of the field. An element's sites are numbered in the structure's order.", "The listed frequencies are harmonic, at Γ and transverse, with each degenerate set given once. Stability away from Γ wasn't calculated.", "The values leave out spin–orbit coupling.", "The remaining notes are on the crystal's structure and ground state.", "The gap in r²SCAN is typically 20 to 30% too narrow, by our tests."], "structure": {"cell": {"a": 7.149, "b": 7.274, "c": 10.174}, "sites": [["Y", "4a", 0, 0, 0], ["Y", "4c", 0.25, 0.25, 0.25], ["Ga", "4d", 0.25, 0.25, 0.75], ["Sb", "4b", 0, 0, 0.5], ["O", "4e", 0, 0.25, 0.1263], ["O", "4e", 0, 0.25, 0.4194], ["O", "4e", 0, 0.25, 0.8331], ["O", "16j", 0.2046, 0.0391, 0.6257]], "relaxed_in": "r²SCAN", "starting_structure": "a guess, made by putting other elements into another crystal's structure, and relaxing or resizing it with learned potentials"}, "values": {"static_permittivity": 19.7, "electronic_permittivity": 4.04, "ionic_permittivity": 15.6, "refractive_index": 2.01, "principal_refractive_indices": [1.999, 2.006, 2.027], "birefringence": 0.028, "reflectance_below_the_gap": 0.113, "electronic_polarisability_Å3_per_formula_unit": 15.9, "static_permittivity_tensor": [[15.4, 0, 0], [0, 26.0, 0], [0, 0, 17.7]], "electronic_permittivity_tensor": [[4.11, 0, 0], [0, 4.0, 0], [0, 0, 4.03]], "born_charges_e": [{"site": "Y1", "mean": 3.85, "tensor": [[3.89, 0, 0], [0, 3.96, 0.07], [0, 0.12, 3.69]]}, {"site": "Y2", "mean": 3.9, "tensor": [[3.98, 0, 0.13], [0, 3.69, 0], [0.13, 0, 4.02]]}, {"site": "Ga", "mean": 3.42, "tensor": [[3.2, 0, -0.04], [0, 3.59, 0], [-0.37, 0, 3.49]]}, {"site": "Sb", "mean": 4.7, "tensor": [[4.83, 0, 0], [0, 4.69, -0.65], [0, -0.21, 4.59]]}, {"site": "O1", "mean": -2.62, "tensor": [[-2.74, 0, 0], [0, -2.5, 0], [0, 0, -2.61]]}, {"site": "O2", "mean": -2.27, "tensor": [[-1.81, 0, 0], [0, -2.93, 0], [0, 0, -2.06]]}, {"site": "O3", "mean": -2.25, "tensor": [[-2.43, 0, 0], [0, -2.12, 0], [0, 0, -2.2]]}, {"site": "O4", "mean": -2.18, "tensor": [[-2.23, -0.01, -0.27], [-0.07, -2.09, -0.15], [-0.25, -0.17, -2.23]]}], "infrared_active_frequencies_cm-1": [38, 104, 111, 112, 138, 141, 173, 180, 181, 184, 185, 214, 221, 232, 234, 271, 302, 316, 322, 346, 347, 351, 351, 372, 400, 426, 426, 466, 473, 490, 556, 637, 666, 688, 751], "permittivity_that_each_adds": [1.93, 0.03, 1.96, 0.9, 0.33, 0.42, 0.04, 0.3, 0.17, 0.45, 0.04, 0.37, 1.57, 0.82, 0.95, 0.03, 0.34, 0.09, 0.05, 0.08, 1.6, 0.95, 0.19, 0.06, 1.17, 0.01, 0.24, 0.0, 0.06, 0.0, 0.16, 0.15, 0.08, 0.06, 0.03], "other_optical_frequencies_cm-1": [83, 127, 180, 220, 223, 250, 268, 293, 309, 315, 323, 339, 348, 419, 430, 434, 443, 485, 511, 538, 559, 570, 575, 613, 719, 727, 751, 786], "highest_polar_longitudinal_frequency_cm-1": 773}, "ground_state": {"method": "r²SCAN", "program": "dft", "energy_above_hull_meV_per_atom": 2, "magnetic_order": "none"}, "notes_on_the_results": {"notes": ["Of the 15.6 that the ions add to the mean permittivity, 1.96 comes from the vibration at 111 cm⁻¹ (kinetic energy 53% Y and 35% Sb), 1.93 from that at 38 cm⁻¹ (97% Y) and 1.60 from that at 347 cm⁻¹ (54% O, 18% Ga, 17% Sb and 12% Y). The polar vibrations' mean frequency, weighted by what each adds and taken over inverse squares, is 94 cm⁻¹.", "The lowest optical vibration's kinetic energy is 97% Y, and the highest one's 100% O.", "The structure's symmetry forbids piezoelectricity."]}, "run_times": {"this_property": ["r²SCAN DFPT Γ-point phonons, permittivity and Born charges with their ground state (22 atoms, 48 k-points, further k-points of its own for the field's response): 58 s on 16 vCPUs (AMD EPYC)."]}}